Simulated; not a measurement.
{"series": "Mo clusters on bare cubic TaN(100), distorted", "what_changes": "the number of atoms", "about": "These values are gathered from the members' own records, and the series may have further members that aren't given here. A pair of members is compared in the methods that have both. The methods disagree on it if two put it in opposite orders, each by more than any stated margin, and it's otherwise too close to tell if one is within that margin. Signs are counted likewise. A percentage is null where the mean size is within the margin. Agreement between methods doesn't show that they're right.", "quantities": [{"quantity": "binding of the last atom, against a lone adatom, in eV", "methods_and_checks": ["Slab DFT in our DFT code, on the lowest flat and heaped clusters that a search with learned potentials and DFT found. Each semilocal method relaxed those, and any hybrid's or VASP's values are single points. A positive binding is a gain. One that breaks or much stretches a bond of the slab counts as reacted, and is used only where no other was found, or where most clusters react. A cluster is heaped if an atom sits on top of others, or stands over 1.2 Å above one and clearly further from the slab, so an upright one counts. Any other is called flat, and can be tilted, puckered or even three-dimensional. Either may be a saddle. This method missed our own marks against measurements. In r²SCAN+rVV10, dimers' binding on metals had a median error of 47% (0.09 eV; always guessing the measured median gives 34%), too strong in 6 of 14, with the right sign in 10 of 11 changes over 0.1 eV. Lone atoms' binding, nearly all on metals, had a median error of 26% (0.53 eV; always guessing the measured median gives 15%), too strong in 21 of 26, with the right sign in 48 of 62 changes over 0.1 eV. Whether the flat cluster of six is the lower gave the observed wetting in 50 of 59 pairs, and wrongly said 'wets' in 9 and 'does not wet' in 0, while guessing that metals alone are wetted gets 50. No nitride, silica or passivated face was among these. The search can miss a form's lowest cluster, and the slab, its mesh or a sheet's cell can be too small. A search of twice the effort from another seed, on 25 random pairs whose surface mostly stays intact, ended over 0.1 eV lower for 8 of 129 structures and as much higher for 1 (by at most 1.2 eV, or 11% of that one's binding against free atoms). It found 6 forms that the first hadn't, and missed 3. With a denser mesh (and a metal one layer thicker) or a wider sheet, the binding per atom of 12 clusters of four against free atoms moved by at most 0.09 eV (2%). Heaped less flat moved by at most 0.11 eV (10% of its mean size), but for one case whose new search missed the lowest heap, by 2.0 eV."], "members": [{"member": "2 atoms", "note": "Its own record lists doubts.", "PBEsol": 1.78, "r²SCAN+rVV10": 1.46, "RPBE": 1.47}, {"member": "3 atoms", "note": "Its own record lists doubts.", "PBEsol": 1.71, "r²SCAN+rVV10": 1.64, "RPBE": 1.54}, {"member": "4 atoms", "note": "A reacted structure lies 0.5 eV lower in PBEsol. Its own record lists doubts.", "PBEsol": 2.65, "r²SCAN+rVV10": 2.5, "RPBE": 2.43}, {"member": "5 atoms", "note": "A reacted structure lies 0.3 eV lower in PBEsol. Its own record lists doubts.", "PBEsol": 1.71, "r²SCAN+rVV10": 1.54, "RPBE": 1.76}, {"member": "6 atoms", "note": "A reacted structure lies 0.6 eV lower in PBEsol. Its own record lists doubts.", "PBEsol": 1.99}], "agreement": {"margin": 0.05, "all methods": {"on_each_member's_sign": {"agree": 4, "disagree": 0}, "on_each_pair's_order": {"agree": 3, "disagree": 3}}, "r²SCAN+rVV10 against PBEsol": {"on_each_member's_sign": {"agree": 4, "disagree": 0}, "on_each_pair's_order": {"agree": 3, "disagree": 2, "too_close_to_tell": 1}, "mean_difference": -0.177, "mean_absolute_difference_as_percent_of_the_mean_size": 9.0, "mean_absolute_difference_in_changes_between_members_as_percent_of_their_mean_size": 26.6}, "RPBE against PBEsol": {"on_each_member's_sign": {"agree": 4, "disagree": 0}, "on_each_pair's_order": {"agree": 3, "disagree": 2, "too_close_to_tell": 1}, "mean_difference": -0.162, "mean_absolute_difference_as_percent_of_the_mean_size": 9.6, "mean_absolute_difference_in_changes_between_members_as_percent_of_their_mean_size": 39.1}}}, {"quantity": "energy per atom over the bulk metal, in eV", "methods_and_checks": ["Slab DFT in our DFT code, on the lowest flat and heaped clusters that a search with learned potentials and DFT found. Each semilocal method relaxed those, and any hybrid's or VASP's values are single points. A positive binding is a gain. One that breaks or much stretches a bond of the slab counts as reacted, and is used only where no other was found, or where most clusters react. A cluster is heaped if an atom sits on top of others, or stands over 1.2 Å above one and clearly further from the slab, so an upright one counts. Any other is called flat, and can be tilted, puckered or even three-dimensional. Either may be a saddle. This method missed our own marks against measurements. In r²SCAN+rVV10, dimers' binding on metals had a median error of 47% (0.09 eV; always guessing the measured median gives 34%), too strong in 6 of 14, with the right sign in 10 of 11 changes over 0.1 eV. Lone atoms' binding, nearly all on metals, had a median error of 26% (0.53 eV; always guessing the measured median gives 15%), too strong in 21 of 26, with the right sign in 48 of 62 changes over 0.1 eV. Whether the flat cluster of six is the lower gave the observed wetting in 50 of 59 pairs, and wrongly said 'wets' in 9 and 'does not wet' in 0, while guessing that metals alone are wetted gets 50. No nitride, silica or passivated face was among these. The search can miss a form's lowest cluster, and the slab, its mesh or a sheet's cell can be too small. A search of twice the effort from another seed, on 25 random pairs whose surface mostly stays intact, ended over 0.1 eV lower for 8 of 129 structures and as much higher for 1 (by at most 1.2 eV, or 11% of that one's binding against free atoms). It found 6 forms that the first hadn't, and missed 3. With a denser mesh (and a metal one layer thicker) or a wider sheet, the binding per atom of 12 clusters of four against free atoms moved by at most 0.09 eV (2%). Heaped less flat moved by at most 0.11 eV (10% of its mean size), but for one case whose new search missed the lowest heap, by 2.0 eV."], "members": [{"member": "2 atoms", "note": "Its own record lists doubts.", "PBEsol": 2.33, "r²SCAN+rVV10": 2.43, "RPBE": 2.31}, {"member": "3 atoms", "note": "Its own record lists doubts.", "PBEsol": 2.06, "r²SCAN+rVV10": 2.12, "RPBE": 2.04}, {"member": "4 atoms", "note": "A reacted structure lies 0.5 eV lower in PBEsol. Its own record lists doubts.", "PBEsol": 1.69, "r²SCAN+rVV10": 1.76, "RPBE": 1.68}, {"member": "5 atoms", "note": "A reacted structure lies 0.3 eV lower in PBEsol. Its own record lists doubts.", "PBEsol": 1.65, "r²SCAN+rVV10": 1.73, "RPBE": 1.6}, {"member": "6 atoms", "note": "A reacted structure lies 0.6 eV lower in PBEsol. Its own record lists doubts.", "PBEsol": 1.59}], "agreement": {"margin": 0.04, "all methods": {"on_each_member's_sign": {"agree": 4, "disagree": 0}, "on_each_pair's_order": {"agree": 5, "disagree": 0, "too_close_to_tell": 1}}, "r²SCAN+rVV10 against PBEsol": {"on_each_member's_sign": {"agree": 4, "disagree": 0}, "on_each_pair's_order": {"agree": 5, "disagree": 0, "too_close_to_tell": 1}, "mean_difference": 0.0775, "mean_absolute_difference_as_percent_of_the_mean_size": 4.0, "mean_absolute_difference_in_changes_between_members_as_percent_of_their_mean_size": 5.4}, "RPBE against PBEsol": {"on_each_member's_sign": {"agree": 4, "disagree": 0}, "on_each_pair's_order": {"agree": 5, "disagree": 0, "too_close_to_tell": 1}, "mean_difference": -0.025, "mean_absolute_difference_as_percent_of_the_mean_size": 1.3, "mean_absolute_difference_in_changes_between_members_as_percent_of_their_mean_size": 5.0}}}, {"quantity": "heaped less flat, for the whole cluster (positive if flat is lower), in eV", "methods_and_checks": ["Slab DFT in our DFT code, on the lowest flat and heaped clusters that a search with learned potentials and DFT found. Each semilocal method relaxed those, and any hybrid's or VASP's values are single points. A positive binding is a gain. One that breaks or much stretches a bond of the slab counts as reacted, and is used only where no other was found, or where most clusters react. A cluster is heaped if an atom sits on top of others, or stands over 1.2 Å above one and clearly further from the slab, so an upright one counts. Any other is called flat, and can be tilted, puckered or even three-dimensional. Either may be a saddle. This method missed our own marks against measurements. In r²SCAN+rVV10, dimers' binding on metals had a median error of 47% (0.09 eV; always guessing the measured median gives 34%), too strong in 6 of 14, with the right sign in 10 of 11 changes over 0.1 eV. Lone atoms' binding, nearly all on metals, had a median error of 26% (0.53 eV; always guessing the measured median gives 15%), too strong in 21 of 26, with the right sign in 48 of 62 changes over 0.1 eV. Whether the flat cluster of six is the lower gave the observed wetting in 50 of 59 pairs, and wrongly said 'wets' in 9 and 'does not wet' in 0, while guessing that metals alone are wetted gets 50. No nitride, silica or passivated face was among these. The search can miss a form's lowest cluster, and the slab, its mesh or a sheet's cell can be too small. A search of twice the effort from another seed, on 25 random pairs whose surface mostly stays intact, ended over 0.1 eV lower for 8 of 129 structures and as much higher for 1 (by at most 1.2 eV, or 11% of that one's binding against free atoms). It found 6 forms that the first hadn't, and missed 3. With a denser mesh (and a metal one layer thicker) or a wider sheet, the binding per atom of 12 clusters of four against free atoms moved by at most 0.09 eV (2%). Heaped less flat moved by at most 0.11 eV (10% of its mean size), but for one case whose new search missed the lowest heap, by 2.0 eV."], "members": [{"member": "4 atoms", "note": "A reacted structure lies 0.5 eV lower in PBEsol. Its own record lists doubts.", "PBEsol": 2.14, "r²SCAN+rVV10": 2.06, "RPBE": 1.54}, {"member": "5 atoms", "note": "A reacted structure lies 0.3 eV lower in PBEsol. Its own record lists doubts.", "PBEsol": -0.28, "r²SCAN+rVV10": -0.05, "RPBE": -0.39}, {"member": "6 atoms", "note": "A reacted structure lies 0.6 eV lower in PBEsol. Its own record lists doubts.", "PBEsol": 0.39}], "agreement": {"margin": 0.05, "all methods": {"on_each_member's_sign": {"agree": 1, "disagree": 0, "too_close_to_tell": 1}, "on_each_pair's_order": {"agree": 1, "disagree": 0}}, "r²SCAN+rVV10 against PBEsol": {"on_each_member's_sign": {"agree": 1, "disagree": 0, "too_close_to_tell": 1}, "on_each_pair's_order": {"agree": 1, "disagree": 0}, "mean_difference": 0.075, "mean_absolute_difference_as_percent_of_the_mean_size": 12.8, "mean_absolute_difference_in_changes_between_members_as_percent_of_their_mean_size": 12.8}, "RPBE against PBEsol": {"on_each_member's_sign": {"agree": 2, "disagree": 0}, "on_each_pair's_order": {"agree": 1, "disagree": 0}, "mean_difference": -0.355, "mean_absolute_difference_as_percent_of_the_mean_size": 29.3, "mean_absolute_difference_in_changes_between_members_as_percent_of_their_mean_size": 20.2}}}]}